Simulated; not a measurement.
{"material": "P4/mmm CoPt(001) on R3c BiFeO₃(11-20)", "family": "metals on semiconductors and insulators", "design": {"substrate": "BiFeO3", "film": "CoPt", "fit": 1}, "method": "One abrupt interface between two stoichiometric slabs in vacuum, at 0 K, with the film strained to the substrate. Indices are on the axes of each space group's standard setting. Each crystal was relaxed beforehand in r²SCAN+rVV10 in VASP. The learned potential PET-MAD ranked its faces and endings, and with D3 chose the arrangement, and but for magnetic metals and some other magnets set the film's thinning and inner displacements and each slab's far face, which DFT holds as they are. r²SCAN+rVV10 in our DFT code (PAW, 480 eV, dipole correction) relaxed up to 6 Å on each side of the interface, and the same atoms of each slab alone, for up to three pairs of endings. The values are those of the pair with the highest work of separation less the cost of its two cuts, which is the potential's less what the bare slabs gain in DFT. Band edges are those of the unstrained bulk crystals in HSE06, plus any spin–orbit shift from r²SCAN in VASP, lined up by the atoms' potentials in each slab's middle, and followed to the interface along any field there.", "check_against_measurements": {"summary": "The barriers were compared with published measurements on 249 pairs, whatever face was measured and with a pair's two barriers related by its measured gap, and were 0.45 eV off for electrons and 0.53 for holes (root mean square), with the largest misses on wide gaps. Their differences between two substrates under one metal beat predicting none, though for electrons only narrowly without the gaps of over 5 eV, but those between two metals on one substrate didn't: they were 0.44 eV off against 0.38, though 70% of those measured at 0.2 eV or more had the right sign. The works were compared with those of 62 pairs, mostly from liquid drops on ceramics or glass and then raised by 28% (the median by which the solid metals' calculated surface energies exceed their liquids' measured surface tensions), and were 0.76 J/m² too high on average, most of all on nitrides, SiC and diamond, and their differences were worse than predicting none (1.04 against 0.54 J/m²). The dipole is unchecked. Where two metals' barriers were calculated to differ by 0.65 eV or more, the measured difference was typically a third of that, so a ranking of metals is the calculation's, and may not hold in real contacts. The 25 electron barriers that were calculated at 0.6 eV or less, with 1.5 eV or more for holes, were 0.5 eV too low on average. About a fifth of the library was added after this comparison: most of its magnets, ordered alloys and semimetals, every crystal of over 24 atoms, and those with Pr, Nd or a noble gas. Eleven electron barriers with those metals, seven of them Cr's, were then 0.77 eV off, or 0.43 without Cr on BN, which was 2.2 eV too low. Three more were stopped unfinished.", "properties": {"electron barrier": {"bar": "missed, with an error in a change of substrate of 0.63 eV, against a bar of 0.40 and 1.31 for predicting no change", "least_change_taken_as_resolved": "0.65 eV"}, "hole barrier": {"bar": "missed, with an error in a change of substrate of 0.80 eV, against a bar of 0.40 and 1.71 for predicting no change", "least_change_taken_as_resolved": "0.8 eV"}}, "failed": {"a barrier's change between two metals on one substrate": "an error of 0.44 eV, against a bar of 0.40 and 0.38 for predicting no change", "work of separation": "an error in a change of 1.04 J/m², against a bar of 0.45 and 0.54 for predicting no change"}}, "known_limit": "Against measurements of liquid metals on crystals with a gap, this method's works of separation did worse than predicting no change. They are those of ideal, clean faces, and can be many times the measured ones, above all on diamond, SiC and nitrides. Our DFT code often warns that a k-mesh, which is shifted off Γ, lacks the crystal's symmetry. For 107 bulk crystals with that warning, the HSE06 gaps were within 0.1 eV of VASP's. Its effect on the slabs is untested.", "warnings": ["HSE06 can miss a magnet's gap by over 1 eV. It makes those of iron(III)'s and chromium(III)'s oxides too wide, and those of manganese(II)'s compounds too narrow.", "Only one relative direction of the two magnets' spins was tried.", "Nothing tests how far the two crystals would react in time, or whether this interface could be grown. Other faces, endings or oxygen contents can give very different values."], "caution": "Some of these results are doubtful; see the notes after them.", "substrate": {"formula": "BiFeO3", "space_group": "R3c", "lattice_lengths_A": [5.558, 5.558, 13.717], "face": "(11-20)", "cells_in_the_ending": 1, "outer_planes_before_relaxing": "O, O at 0.4 Å, O at 1.3 Å, Bi₂Fe₂ at 1.7 Å (the cut goes through a plane of O₂, and leaves it partly filled, with O)", "on_the_relaxed_bare_face": "each element's outermost atom lies at a depth of 0.0 Å for O, 0.7 Å for Bi and 1.3 Å for Fe", "space_group_note": "The group is that without the spins. The cell was relaxed in a magnetic order of lower symmetry.", "hse06_gap_eV": 3.38, "r2scan_rvv10_gap_without_spin_orbit_coupling_eV": 1.89, "spin_orbit_coupling_included": false, "bare_ionisation_energy_eV": 6.35, "bare_electron_affinity_eV": 2.97}, "film": {"formula": "CoPt", "space_group": "P4/mmm", "lattice_lengths_A": [2.672, 2.672, 3.711], "face": "(001)", "cells_in_the_ending": 1, "outer_planes_before_relaxing": "Co, Pt at 1.9 Å", "on_the_relaxed_bare_face": "each element's outermost atom lies at a depth of 0.0 Å for Co and 1.8 Å for Pt", "note": "The lattice lengths are the unstrained crystal's, and the bare levels the strained film's.", "bare_work_function_eV": 4.41}, "fit": "6 cells of CoPt(001) on 1 of BiFeO₃(11-20), with [100] along [1-10-1], in 44.0 Å² and 118 atoms; the film is strained by +4.6% and −1.7% in the plane and −1.6% along its normal", "values": {"electron_barrier_eV": 1.26, "hole_barrier_eV": 2.12, "work_of_separation_J_per_m2": 2.5, "shortest_distance_across_A": 1.93, "interface_dipole_eV": 0.18}, "standard_errors": {}, "definitions": {"electron_barrier_eV": "The substrate's conduction edge less the Fermi level.", "hole_barrier_eV": "The Fermi level less the substrate's valence edge.", "work_of_separation_J_per_m2": "The energy to part the interface into two relaxed slabs, with the film still strained.", "shortest_distance_across_A": "The shortest distance between an atom of the substrate and one of the film.", "interface_dipole_eV": "How far joining raises the film's levels against the substrate's, from where a common vacuum level puts them."}, "search": ["the learned potential PET-MAD, with D3's dispersion, relaxed 48 placings of 6 pairs of endings, and has a work of separation of 2.83 J/m² for this one", "BiFeO₃ ends, before relaxing and in one cell of its face, in O, O at 0.4 Å, O at 1.3 Å, Bi₂Fe₂ at 1.7 Å (the cut goes through a plane of O₂, and leaves it partly filled, with O)", "CoPt ends, before relaxing and in one cell of its face, in Co, Pt at 1.9 Å", "the potential has no spin, and was given Ga in place of Fe and Ni in place of Co", "in the search, ferromagnetic CoPt kept its bulk's structure throughout"], "other_endings": ["in the same DFT with BiFeO₃ ending in O₂, O at 0.9 Å, Bi₂Fe₂ at 1.3 Å, O at 1.7 Å (the cut goes through a plane of O₃, and leaves it partly filled, with O₂), which ranks 0.23 J/m² behind: electron barrier 0.87 eV, hole barrier 2.51 eV, dipole −0.28 eV and work of separation 2.32 J/m², with a bare ionisation energy of 7.19 eV for BiFeO₃ and Co–O nearest across (its joined cell's furthest atom, of O, moved 0.65 Å)", "in the same DFT with BiFeO₃ ending in O, O at 0.4 Å, O at 1.1 Å, Bi₂Fe₂ at 1.5 Å (the cut goes through a plane of O₃, and leaves it partly filled, with O), which ranks 0.33 J/m² behind: electron barrier 0.98 eV, hole barrier 2.40 eV, dipole −0.51 eV and work of separation 2.29 J/m², with a bare ionisation energy of 7.32 eV for BiFeO₃ and Co–O nearest across (its joined cell's furthest atom, of O, moved 0.73 Å)"], "bonding": "shortest distance across 1.93 Å (Co–O, the film's atom first); contacts within 1.17 times their covalent radii and 0.7 Å of both atoms' shortest: Co–O 13.6 per nm² at 1.93–2.02 Å, Co–Bi 4.5 per nm² at 2.66–2.67 Å", "magnetism": ["bulk BiFeO₃ is antiferromagnetic, with 4.0 µB on Fe, which came lowest from 6 collinear starts in VASP's r²SCAN before it was relaxed, by 89 meV for each magnetic atom; longer and non-collinear orders weren't tried, and the real crystal's may differ", "in our DFT code's spheres, which differ from VASP's, its magnetic atoms nearest the interface have 3.5 to 3.6 µB on Fe, against 3.5 to 3.6 µB on Fe at the bare face; inside the slab they have 3.7 to 3.8 µB on Fe", "BiFeO₃'s cells are counted as magnetic ones, and its slab's moments needn't cancel", "BiFeO₃'s edges leave out spin–orbit coupling", "with spins started as in the bulk, the joined cell has 59.1 µB, and its parts 59.3"], "moments_of_the_structures_atoms_bohr_magnetons": [0.14, -0.21, -0.03, 0.0, -0.0, 3.59, -3.48, 0.12, 0.01, 0.09, -0.07, -0.08, -0.06, 0.0, 0.0, 3.72, -3.72, 0.06, 0.08, 0.07, -0.09, -0.07, -0.06, 0.0, 0.0, 3.72, -3.74, 0.06, 0.06, 0.07, -0.06, -0.07, -0.06, -0.0, 0.0, 3.74, -3.74, 0.06, 0.07, 0.06, -0.07, -0.06, -0.07, -0.0, 0.0, 3.74, -3.75, 0.06, 0.05, 0.07, -0.07, -0.08, -0.01, -0.0, 0.0, 3.69, -3.7, 0.02, 0.04, -0.02, -0.1, -0.02, -0.03, -0.13, -0.0, 3.57, -3.46, 0.16, 0.16, 0.01, 0.3, 2.26, 0.37, 2.25, 0.38, 2.19, 0.34, 1.95, 0.31, 2.26, 0.37, 2.23, 0.4, 2.23, 0.4, 1.94, 0.3, 2.27, 0.38, 2.2, 0.38, 2.18, 0.41, 2.12, 0.3, 2.25, 0.38, 2.18, 0.38, 2.18, 0.4, 1.98, 0.31, 2.26, 0.37, 2.19, 0.4, 2.18, 0.41, 2.03, 0.3, 2.25, 0.37, 2.24, 0.38, 2.24, 0.35, 2.1], "structure": {"cell_A": [[5.586, 0.0, 0.0], [0.056, 7.88, 0.0], [0.0, 0.0, 48.0]], "symbols": "O O O Bi Bi Fe Fe O O O O O O Bi Bi Fe Fe O O O O O O Bi Bi Fe Fe O O O O O O Bi Bi Fe Fe O O O O O O Bi Bi Fe Fe O O O O O O Bi Bi Fe Fe O O O O O O Bi Bi Fe Fe O O O Pt Co Pt Co Pt Co Pt Co Pt Co Pt Co Pt Co Pt Co Pt Co Pt Co Pt Co Pt Co Pt Co Pt Co Pt Co Pt Co Pt Co Pt Co Pt Co Pt Co Pt Co Pt Co Pt Co Pt Co", "substrate_atoms": 70, "positions_from_the_learned_potential_A": [[4.06, 2.03, 7.58], [4.91, 6.39, 7.41], [0.68, 3.94, 8.06], [2.9, 3.82, 8.53], [3.66, 0.0, 8.3], [0.04, 2.31, 8.73], [0.36, 5.73, 8.73], [0.05, 0.49, 9.07], [2.01, 5.81, 9.66], [4.42, 2.89, 10.06], [1.8, 2.57, 9.94], [4.82, 5.99, 10.27], [3.38, 0.29, 10.96], [5.58, 0.07, 11.4], [5.56, 4.09, 11.53], [3.05, 6.15, 11.29], [3.07, 2.18, 11.35], [3.35, 4.31, 11.86], [4.87, 2.12, 12.54], [1.76, 6.57, 12.65], [4.55, 6.59, 12.88], [2.11, 2.11, 13.03], [0.61, 4.24, 13.77], [2.86, 3.97, 14.15], [2.83, 0.03, 14.15], [0.33, 2.19, 14.15], [0.36, 6.13, 14.15], [0.58, 0.3, 14.54], [2.14, 6.05, 15.28], [4.52, 2.65, 15.42], [1.73, 2.65, 15.66], [4.93, 6.05, 15.81], [3.37, 0.3, 16.55], [0.04, 0.03, 16.93], [0.07, 3.97, 16.93], [3.15, 6.13, 16.93], [3.13, 2.19, 16.93], [3.4, 4.24, 17.32], [4.9, 2.11, 18.06], [1.76, 6.59, 18.2], [4.55, 6.59, 18.44], [2.11, 2.11, 18.59], [0.61, 4.24, 19.33], [2.86, 3.97, 19.71], [2.83, 0.03, 19.71], [0.33, 2.19, 19.71], [0.36, 6.13, 19.71], [0.58, 0.3, 20.09], [2.14, 6.05, 20.83], [4.59, 2.52, 21.08], [1.75, 2.63, 21.14], [4.92, 6.05, 21.33], [3.3, 0.29, 22.09], [5.55, 0.18, 22.41], [5.57, 4.12, 22.31], [3.07, 6.16, 22.56], [3.02, 2.26, 22.5], [3.41, 4.23, 22.72], [4.52, 1.8, 23.87], [1.69, 6.61, 23.81], [4.5, 6.69, 23.96], [1.73, 1.82, 23.89], [0.21, 4.17, 24.71], [3.13, 4.63, 26.09], [3.08, 0.59, 25.18], [0.32, 2.4, 25.14], [0.35, 5.97, 24.91], [1.64, 2.0, 26.47], [4.55, 1.98, 26.46], [0.35, 6.54, 26.65], [3.12, 4.64, 40.59], [1.73, 5.95, 38.76], [3.12, 4.64, 36.93], [1.73, 5.95, 35.11], [3.12, 4.64, 33.28], [1.73, 5.95, 31.45], [3.12, 4.64, 29.63], [1.73, 5.95, 27.8], [3.1, 2.01, 40.59], [1.71, 3.32, 38.76], [3.1, 2.01, 36.93], [1.71, 3.32, 35.11], [3.1, 2.01, 33.28], [1.71, 3.32, 31.45], [3.1, 2.01, 29.63], [1.71, 3.32, 27.8], [3.14, 7.26, 40.59], [1.7, 0.7, 38.76], [3.14, 7.26, 36.93], [1.7, 0.7, 35.11], [3.14, 7.26, 33.28], [1.7, 0.7, 31.45], [3.14, 7.26, 29.63], [1.7, 0.7, 27.8], [0.33, 4.64, 40.59], [4.53, 5.95, 38.76], [0.33, 4.64, 36.93], [4.53, 5.95, 35.11], [0.33, 4.64, 33.28], [4.53, 5.95, 31.45], [0.33, 4.64, 29.63], [4.53, 5.95, 27.8], [0.31, 2.01, 40.59], [4.51, 3.32, 38.76], [0.31, 2.01, 36.93], [4.51, 3.32, 35.11], [0.31, 2.01, 33.28], [4.51, 3.32, 31.45], [0.31, 2.01, 29.63], [4.51, 3.32, 27.8], [0.35, 7.26, 40.59], [4.49, 0.7, 38.76], [0.35, 7.26, 36.93], [4.49, 0.7, 35.11], [0.35, 7.26, 33.28], [4.49, 0.7, 31.45], [0.35, 7.26, 29.63], [4.49, 0.7, 27.8]], "relaxed_positions_A": [[4.06, 2.03, 7.58], [4.91, 6.39, 7.41], [0.68, 3.94, 8.06], [2.9, 3.82, 8.53], [3.66, 0.0, 8.3], [0.04, 2.31, 8.73], [0.36, 5.73, 8.73], [0.05, 0.49, 9.07], [2.01, 5.81, 9.66], [4.42, 2.89, 10.06], [1.8, 2.57, 9.94], [4.82, 5.99, 10.27], [3.38, 0.29, 10.96], [5.58, 0.07, 11.4], [5.56, 4.09, 11.53], [3.05, 6.15, 11.29], [3.07, 2.18, 11.35], [3.35, 4.31, 11.86], [4.87, 2.12, 12.54], [1.76, 6.57, 12.65], [4.55, 6.59, 12.88], [2.11, 2.11, 13.03], [0.61, 4.24, 13.77], [2.86, 3.97, 14.15], [2.83, 0.03, 14.15], [0.33, 2.19, 14.15], [0.36, 6.13, 14.15], [0.58, 0.3, 14.54], [2.14, 6.05, 15.28], [4.52, 2.65, 15.42], [1.73, 2.65, 15.66], [4.93, 6.05, 15.81], [3.37, 0.3, 16.55], [0.04, 0.03, 16.93], [0.07, 3.97, 16.93], [3.15, 6.13, 16.93], [3.13, 2.19, 16.93], [3.4, 4.24, 17.32], [4.9, 2.11, 18.06], [1.76, 6.59, 18.2], [4.55, 6.59, 18.44], [2.11, 2.11, 18.59], [0.61, 4.24, 19.33], [2.86, 3.97, 19.71], [2.83, 0.03, 19.71], [0.33, 2.19, 19.71], [0.36, 6.13, 19.71], [0.58, 0.3, 20.09], [2.14, 6.05, 20.83], [4.58, 2.6, 21.08], [1.74, 2.68, 21.15], [4.94, 6.03, 21.38], [3.31, 0.31, 22.04], [5.53, 0.19, 22.45], [5.55, 4.14, 22.39], [3.06, 6.18, 22.57], [3.0, 2.3, 22.52], [3.4, 4.27, 22.8], [4.53, 1.83, 23.88], [1.64, 6.61, 23.77], [4.52, 6.76, 24.0], [1.7, 1.86, 23.9], [0.22, 4.24, 24.88], [3.12, 4.67, 26.07], [3.09, 0.64, 25.19], [0.32, 2.42, 25.19], [0.38, 6.07, 25.03], [1.65, 1.87, 26.55], [4.54, 1.79, 26.51], [0.36, 6.9, 26.74], [3.12, 4.58, 40.66], [1.73, 5.89, 38.84], [3.12, 4.58, 37.01], [1.73, 5.89, 35.18], [3.12, 4.58, 33.36], [1.77, 5.84, 31.54], [3.14, 4.58, 29.62], [1.7, 5.99, 27.9], [3.1, 1.95, 40.66], [1.71, 3.27, 38.84], [3.1, 1.95, 37.01], [1.71, 3.27, 35.18], [3.1, 1.95, 33.36], [1.71, 3.3, 31.53], [3.1, 1.95, 29.75], [1.76, 3.24, 27.91], [3.14, 7.21, 40.66], [1.69, 0.64, 38.84], [3.14, 7.21, 37.01], [1.69, 0.64, 35.18], [3.14, 7.21, 33.36], [1.72, 0.65, 31.55], [3.11, 7.21, 29.69], [1.61, 0.53, 27.94], [0.33, 4.58, 40.66], [4.53, 5.89, 38.84], [0.33, 4.58, 37.01], [4.53, 5.89, 35.18], [0.33, 4.58, 33.36], [4.49, 5.86, 31.54], [0.33, 4.57, 29.61], [4.56, 5.99, 27.9], [0.31, 1.95, 40.66], [4.51, 3.27, 38.84], [0.31, 1.95, 37.01], [4.51, 3.27, 35.18], [0.31, 1.95, 33.36], [4.52, 3.29, 31.52], [0.31, 1.95, 29.76], [4.49, 3.22, 27.88], [0.34, 7.21, 40.66], [4.49, 0.64, 38.84], [0.34, 7.21, 37.01], [4.49, 0.64, 35.18], [0.34, 7.21, 33.36], [4.45, 0.64, 31.56], [0.33, 7.19, 29.86], [4.56, 0.53, 27.97]], "largest_force_eV_per_A": 0.055}, "notes_on_the_results": {"warnings": ["BiFeO₃'s bare levels, and so the dipole, are those of its partly filled plane, and may be far from a real surface's. So may the line-up, where the crystals hardly bond.", "The joined cell has rearranged, moving an atom of O in BiFeO₃ by 2.1 Å, and another search could end elsewhere.", "The crystals have begun to react or mix, and the values include that. These atoms have lost at least half of their shortest bonds to their own crystal, and are bonded to the other: 1 Bi of BiFeO₃ (from O to Co).", "Alone, the slab of BiFeO₃ has rearranged, moving an atom of O by 2.6 Å. Its bare levels are that slab's, and the work is measured against it."]}, "run_times": ["structure search with the learned potential PET-MAD and D3 (118 atoms): 537 s on 16 vCPUs (AMD EPYC).", "r²SCAN+rVV10 potentials and edges of a bulk crystal in our DFT code (10 atoms): 40 s on 16 vCPUs (AMD EPYC).", "HSE06 band edges of a bulk crystal in our DFT code (10 atoms): 28 s on 16 vCPUs (AMD EPYC).", "r²SCAN+rVV10 relaxation of a slab in our DFT code, 9 runs (48 to 118 atoms): 113 to 4,603 s each on 16 vCPUs (Intel Xeon).", "r²SCAN+rVV10 single point of a slab in our DFT code, 3 runs (118 atoms): 956 to 2,578 s each on 60 vCPUs (AMD EPYC, Intel Xeon).", "r²SCAN+rVV10 single point of a slab in our DFT code, 4 runs (48 to 70 atoms): 178 to 406 s each on 16 vCPUs (Intel Xeon)."]}